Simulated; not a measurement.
{"formula": "BaSrAu", "space_group": "Pbca", "property": "Bader charges", "method": {"name": "r²SCAN, with Bader's analysis of the density", "program": "our DFT code", "known_error": "In our tests on over 100 crystals, our DFT code's and VASP's mean charges of an element differed by 0.01 e in the median, and by about 0.3 e at most, in perchlorates, where our DFT code's match a calculation with all the electrons."}, "notes": ["A Bader charge is not an oxidation state: in a salt it's usually smaller, and in an alloy it also counts how the atoms share the space.", "Our own script averages the atoms' charges, and gives any maximum of the density on a bond between two like atoms of a non-metal or metalloid to those atoms.", "Electrons between the atoms, as in an electride, count as an atom's unless the density has a maximum there.", "The values leave out spin–orbit coupling."], "caution": "The crystal's structure or ground state is in some doubt; see the notes after the results.", "values": {"mean_charges_e": {"Ba": 1.0, "Sr": 1.09, "Au": -2.09}, "mean_basin_volumes_Å3": {"Ba": 35.1, "Sr": 31.0, "Au": 55.7}}, "structure": {"cell": {"a": 7.812, "b": 15.36, "c": 8.12}, "sites": [["Ba", "8c", 0.0084, 0.0322, 0.2351], ["Sr", "8c", 0.1579, 0.7112, 0.8774], ["Au", "8c", 0.2173, 0.1132, 0.5521]], "relaxed_in": "r²SCAN", "starting_structure": "a guess, made by putting other elements into another crystal's structure, and relaxing or resizing it with learned potentials"}, "ground_state": {"method": "r²SCAN", "program": "our DFT code", "energy_above_hull_meV_per_atom": 11, "magnetic_order": "none"}, "notes_on_the_results": {"notes": ["The remaining notes are on the crystal's structure and ground state.", "Learned potentials relaxed some other structures of this formula and put them higher, and DFT didn't calculate them, so one may still be lower."]}, "run_times": {"this_property": ["Our DFT code, r²SCAN single point with Bader charges (24 atoms, 100 k-points): 25 s on 16 vCPUs (AMD EPYC)."]}}